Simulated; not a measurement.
{"title": "Ordered monolayers of R–NH₂ (R = 1H,1H,2H,2H-perfluorodecyl) on bare RuO₂(110)", "method": "Plane-wave PAW DFT in VASP 6.6.1, at 0 K with no vibrations. rev-vdW-DF2 relaxed the structures, and r²SCAN+rVV10, optB88-vdW and BEEF-vdW are single points on those. The three vdW-DFs use VASP's recommended PAW datasets at 500 eV, and r²SCAN+rVV10 harder ones at 600 eV. The single points have real-space projectors, a dipole correction and on a metal a finer mesh of k-points than the relaxations. Smearing is Gaussian, of 0.15 eV on a metal and otherwise 0.03, and energies are extrapolated to none. At each density, rigid molecules with extended chains were packed from random starts, the learned potential PET-MAD-S with D3 relaxed and varied the best of those, and DFT relaxed the lowest few. The free molecule is the lowest of up to four conformers, with its chain extended. A second search on the potential began from the lowest arrangements of the heads and their protons that it had found with ethyl tails.", "known_errors": "This kind of calculation missed our marks against measured monolayers, each of which was compared at its measured density, or else at the one with the lowest energy per molecule. For 33 layers the change of work function was off by 0.5 to 0.6 eV (69 to 87%, by the functional), mostly too negative, which is about as poor as guessing one value. Only 8 of those were measured from a clean face, and there rev-vdW-DF2 was off by 0.4 eV (56%). The tilts of 22 were off by 23° (109%), mostly too large. The thicknesses of 13 were off by 18%, and the densities of 18 by 19%, both mostly too small. The energies are unchecked. A second, harder search of 55 random layers found a packing over 0.1 eV lower for 3 of them, by up to 0.3 eV (16%). It moved their changes of work function, which depend strongly on the packing, by about 0.14 eV (12%) on average, and by up to 1.6 eV. Finer k-points moved 16 layers' energies by at most 0.02 eV (0.3% on average). The layer is a perfect crystal with at most three molecules in its cell, on a flat face. So small a cell can space the heads unevenly, which overstates a layer's crowding. A real layer has disordered chains, domains and pinholes, and may rebuild the face, as thiolates do on Cu, Ag and Au by binding adatoms. The search started from the stated form of the head, with acidic protons free to move, so another form may be lower. No barrier to forming the layer, or to its falling apart, was calculated. The energies leave out the entropy that a gas loses on binding, and any solvent, so they don't by themselves say which density forms. ", "face": {"name": "bare RuO₂(110)", "made": "The slab was cut from the bulk crystal, with 3 trilayers. The lowest is held at the bulk's places. It keeps the lattice constants of r²SCAN+rVV10, and was relaxed again in each layer's own cell.", "caveat": "This slab's lowest state is magnetic in r²SCAN+rVV10, and more weakly so in RPBE, which wasn't checked against a measurement. The values here are with no spin."}, "molecule": {"formula": "C₁₀H₆F₁₇N", "smiles": "NCCC(F)(F)C(F)(F)C(F)(F)C(F)(F)C(F)(F)C(F)(F)C(F)(F)C(F)(F)F", "R": "1H,1H,2H,2H-perfluorodecyl"}, "equation": "R–NH₂ → RNH₂*", "notation": "* marks what is on the face, and a negative energy is downhill from the clean face and the gas. A tilt is from the face's normal, and the thickness runs from the clean face's highest atom to each molecule's highest, both other than H, and is averaged over the cell's molecules. The change of work function is that of the vacuum level over the face, against that under the slab.", "layers": [{"molecules_per_nm²": 3.4, "area_per_molecule_Å²": 29.4, "molecules_in_the_cell": 2, "k_points": "5×7", "energy_of_the_equation_per_molecule_eV": {"rev-vdW-DF2": -2.52, "r²SCAN+rVV10": -2.81, "optB88-vdW": -3.05, "BEEF-vdW": -2.25}, "energy_per_area_in_rev-vdW-DF2_eV_per_nm²": -8.6, "change_of_work_function_eV": {"rev-vdW-DF2": -0.87, "r²SCAN+rVV10": -0.81, "optB88-vdW": -0.85, "BEEF-vdW": -0.8}, "work_function_of_the_clean_slab_eV": {"rev-vdW-DF2": 5.67, "r²SCAN+rVV10": 5.61, "optB88-vdW": 5.75, "BEEF-vdW": 5.79}, "tilt_of_each_tail_degrees": [33, 25], "thickness_Å": 12.5, "gauche_bonds_within_the_cell's_tails": 0, "each_molecule's_bonds_to_the_face_Å": ["N–Ru 2.18", "N–Ru 2.18"], "packings_relaxed_with_the_potential": 240, "DFT's_other_packings_above_it_eV_per_molecule": [0.08], "doubts": ["Some of these results are doubtful; see the notes after them."], "notes_on_the_results": {"doubts": ["A run with spin in rev-vdW-DF2, on the relaxations' k-points, kept 1.7 μB a cell, which the values leave out."]}}, {"molecules_per_nm²": 2.55, "area_per_molecule_Å²": 39.2, "molecules_in_the_cell": 1, "k_points": "7×7", "energy_of_the_equation_per_molecule_eV": {"rev-vdW-DF2": -2.74, "r²SCAN+rVV10": -3.02, "optB88-vdW": -3.27, "BEEF-vdW": -2.43}, "energy_per_area_in_rev-vdW-DF2_eV_per_nm²": -7.0, "change_of_work_function_eV": {"rev-vdW-DF2": -0.59, "r²SCAN+rVV10": -0.53, "optB88-vdW": -0.57, "BEEF-vdW": -0.54}, "work_function_of_the_clean_slab_eV": {"rev-vdW-DF2": 5.7, "r²SCAN+rVV10": 5.61, "optB88-vdW": 5.75, "BEEF-vdW": 5.78}, "tilt_of_each_tail_degrees": [50], "thickness_Å": 9.9, "gauche_bonds_within_the_cell's_tails": 0, "each_molecule's_bonds_to_the_face_Å": ["N–Ru 2.15"], "packings_relaxed_with_the_potential": 234, "DFT's_other_packings_above_it_eV_per_molecule": [0.01, 0.06, 0.06], "doubts": ["Some of these results are doubtful; see the notes after them."], "notes_on_the_results": {"doubts": ["A run with spin in rev-vdW-DF2, on the relaxations' k-points, kept 1.3 μB a cell, which the values leave out."]}}, {"molecules_per_nm²": 2.04, "area_per_molecule_Å²": 49.0, "molecules_in_the_cell": 2, "k_points": "3×7", "energy_of_the_equation_per_molecule_eV": {"rev-vdW-DF2": -2.74, "optB88-vdW": -3.24, "BEEF-vdW": -2.34}, "energy_per_area_in_rev-vdW-DF2_eV_per_nm²": -5.6, "change_of_work_function_eV": {"rev-vdW-DF2": -0.79, "optB88-vdW": -0.79, "BEEF-vdW": -0.74}, "work_function_of_the_clean_slab_eV": {"rev-vdW-DF2": 5.68, "r²SCAN+rVV10": 5.62, "optB88-vdW": 5.77, "BEEF-vdW": 5.79}, "tilt_of_each_tail_degrees": [59, 59], "thickness_Å": 8.6, "gauche_bonds_within_the_cell's_tails": 0, "each_molecule's_bonds_to_the_face_Å": ["N–Ru 2.17", "N–Ru 2.15"], "packings_relaxed_with_the_potential": 237, "DFT's_other_packings_above_it_eV_per_molecule": [0.09, 0.09], "doubts": ["Some of these results are doubtful; see the notes after them."], "notes_on_the_results": {"doubts": ["r²SCAN+rVV10 gave no energy, since one of its runs didn't converge or stopped.", "A run with spin in rev-vdW-DF2, on the relaxations' k-points, kept 2.1 μB a cell, which the values leave out."]}}], "between_the_densities": {"molecules_per_nm²_with_the_lowest_energy_per_molecule": {"rev-vdW-DF2": 2.55, "optB88-vdW": 2.55, "BEEF-vdW": 2.55}, "one_density_is_within_0.05_eV_of_the_lowest_in_every_method": true, "energy_of_each_added_molecule_eV": {"from 2.04 to 2.55 per nm²": {"rev-vdW-DF2": -2.7, "optB88-vdW": -3.4, "BEEF-vdW": -2.8}, "from 2.55 to 3.40 per nm²": {"rev-vdW-DF2": -1.9, "optB88-vdW": -2.4, "BEEF-vdW": -1.7}}, "note": "An added molecule's energy is a small difference between two layers, which magnifies their errors several times."}, "structure_of_one_layer": {"molecules_per_nm²": 3.4, "cell_Å": [[7.709, -5.227, 0.0], [3.544, 5.227, 0.0], [0.0, 0.0, 42.0]], "atoms_Å": ["O 2.57 -1.74 1.00 held", "Ru 4.34 0.87 2.23 held", "Ru 3.85 -2.61 2.23 held", "O 6.32 1.02 2.23 held", "O 4.94 -1.02 2.23 held", "O 2.57 -1.74 3.46 held", "O 4.35 0.89 4.13", "Ru 2.58 -1.73 5.43", "Ru 5.62 0.02 5.35", "O 4.55 -1.59 5.39", "O 6.72 1.62 5.43", "O 4.33 0.88 6.60", "O 2.61 -1.67 7.38", "Ru 4.38 0.93 8.55", "Ru 3.90 -2.56 8.64", "O 6.35 1.04 8.53", "O 5.00 -0.94 8.62", "O 2.56 -1.71 9.76", "O 5.14 -3.48 1.00 held", "Ru 6.91 -0.87 2.23 held", "Ru 6.42 -4.36 2.23 held", "O 8.89 -0.73 2.23 held", "O 7.51 -2.76 2.23 held", "O 5.14 -3.48 3.46 held", "O 6.92 -0.85 4.13", "Ru 5.15 -3.47 5.43", "Ru 8.21 -1.74 5.34", "O 7.12 -3.33 5.37", "O 9.29 -0.13 5.40", "O 6.91 -0.87 6.54", "O 5.19 -3.42 7.38", "Ru 6.96 -0.82 8.41", "Ru 6.52 -4.33 8.67", "O 8.92 -0.66 8.48", "O 7.55 -2.69 8.61", "O 5.18 -3.48 9.76", "O 0.00 -0.00 1.00 held", "Ru 1.77 2.61 2.23 held", "Ru 1.28 -0.87 2.23 held", "O 3.75 2.76 2.23 held", "O 2.37 0.73 2.23 held", "O 0.00 -0.00 3.46 held", "O 9.50 -2.60 4.13", "Ru 7.72 -5.22 5.40", "Ru 3.07 1.75 5.35", "O 1.99 0.15 5.37", "O 4.15 3.35 5.41", "O 9.49 -2.62 6.58", "O 7.76 -5.17 7.32", "Ru 9.51 -2.54 8.50", "Ru 1.26 -0.77 8.68", "O 3.77 2.81 8.57", "O 2.41 0.81 8.68", "O 7.71 -5.21 9.99", "N 4.67 1.13 10.70", "C 4.79 -0.05 11.59", "C 3.45 -0.31 12.29", "C 3.50 -1.50 13.21", "F 4.62 -1.43 14.02", "F 3.57 -2.69 12.50", "C 2.27 -1.59 14.17", "F 2.31 -0.50 14.98", "F 1.12 -1.52 13.41", "C 2.20 -2.91 15.05", "F 1.29 -3.76 14.47", "F 3.41 -3.53 15.06", "C 1.76 -2.67 16.54", "F 2.75 -1.98 17.17", "F 0.62 -1.92 16.52", "C 1.48 -3.98 17.35", "F 2.50 -4.86 17.13", "F 0.32 -4.54 16.89", "C 1.33 -3.77 18.89", "F 0.50 -2.71 19.11", "F 2.56 -3.48 19.42", "C 0.74 -5.01 19.64", "F -0.60 -5.06 19.43", "F 1.31 -6.15 19.15", "C 0.97 -5.01 21.19", "F 0.61 -3.82 21.72", "F 0.22 -5.99 21.74", "F 2.27 -5.25 21.49", "H 5.54 1.69 10.70", "H 3.97 1.78 11.09", "H 5.57 0.14 12.35", "H 5.08 -0.93 10.99", "H 3.18 0.57 12.90", "H 2.66 -0.49 11.54", "N 9.52 -2.21 10.66", "C 8.38 -1.45 11.24", "C 8.46 -1.26 12.75", "C 8.04 -2.51 13.51", "F 8.90 -3.56 13.22", "F 6.79 -2.92 13.12", "C 8.04 -2.31 15.06", "F 9.34 -2.29 15.48", "F 7.48 -1.09 15.32", "C 7.25 -3.39 15.87", "F 5.91 -3.16 15.70", "F 7.54 -4.62 15.37", "C 7.56 -3.37 17.41", "F 8.78 -3.94 17.62", "F 7.59 -2.07 17.82", "C 6.49 -4.14 18.26", "F 6.26 -5.35 17.68", "F 5.33 -3.42 18.27", "C 6.92 -4.37 19.75", "F 7.53 -3.24 20.23", "F 7.82 -5.39 19.78", "C 5.72 -4.72 20.69", "F 5.07 -3.57 21.02", "F 4.86 -5.55 20.04", "C 6.14 -5.43 22.02", "F 7.14 -4.75 22.63", "F 5.07 -5.47 22.85", "F 6.54 -6.70 21.79", "H 9.59 -3.12 11.12", "H 10.37 -1.63 10.78", "H 7.45 -1.98 10.97", "H 8.38 -0.45 10.78", "H 9.47 -0.97 13.07", "H 7.78 -0.45 13.05"]}, "run_times": ["rev-vdW-DF2 relaxation of a molecule in VASP, with the learned potential PET-MAD-S choosing the steps, 2 runs (34 atoms): 573 to 950 s each on 32 vCPUs (AMD EPYC, Intel Xeon).", "single points of a molecule in VASP, in rev-vdW-DF2, optB88-vdW, BEEF-vdW (34 atoms): 1,063 s on 32 vCPUs (AMD EPYC).", "single points of a molecule in VASP, in r²SCAN+rVV10 (34 atoms): 461 s on 32 vCPUs (AMD EPYC).", "search over packings with the learned potential PET-MAD-S and D3, 12 runs (74 to 158 atoms): 350 to 1,434 s each on 32 vCPUs (AMD EPYC, Intel Xeon).", "rev-vdW-DF2 relaxation in VASP, with the learned potential PET-MAD-S choosing the steps, 18 runs (54 to 158 atoms): 1,844 to 34,131 s each on 32 vCPUs (AMD EPYC, Intel Xeon).", "single points in VASP, in rev-vdW-DF2, optB88-vdW, BEEF-vdW, 10 runs (54 to 158 atoms): 3,878 to 23,197 s each on 32 vCPUs (AMD EPYC, Intel Xeon).", "single points in VASP, in r²SCAN+rVV10, 5 runs (36 to 122 atoms): 4,768 to 18,682 s each on 32 vCPUs (AMD EPYC, Intel Xeon).", "single points in VASP, in rev-vdW-DF2, with spin, 3 runs (70 to 158 atoms): 1,398 to 8,664 s each on 32 vCPUs (AMD EPYC, Intel Xeon).", "search over packings with the learned potential PET-MAD-S and D3, 6 runs (46 to 70 atoms): 242 to 605 s each on 16 vCPUs (AMD EPYC).", "rev-vdW-DF2 relaxation in VASP, with the learned potential PET-MAD-S choosing the steps, 3 runs (36 atoms): 1,876 to 2,635 s each on 16 vCPUs (AMD EPYC).", "single points in VASP, in rev-vdW-DF2, optB88-vdW, BEEF-vdW, 2 runs (36 atoms): 4,511 to 7,640 s each on 16 vCPUs (AMD EPYC).", "single points in VASP, with no result as it ran out of memory: 3,949 s on 32 vCPUs (AMD EPYC).", "single points in VASP, with no result as it ran out of memory: 7,554 s on 60 vCPUs (Intel Xeon)."]}